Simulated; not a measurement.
{"material": "R-3m NaHoS₂(0001) on P6₃/mmc TlInS₂(0001)", "family": "junctions of semiconductors and insulators", "design": {"substrate": "TlInS2", "film": "NaHoS2", "fit": 1}, "method": "One abrupt interface between two stoichiometric slabs in vacuum, at 0 K, with the film strained to the substrate. Indices are on the axes of each space group's standard setting. Each crystal was relaxed beforehand in r²SCAN+rVV10 in VASP. The learned potential PET-MAD ranked its faces and endings, and with D3 chose the arrangement, and but for magnetic metals and some other magnets set the film's thinning and inner displacements and each slab's far face, which DFT holds as they are. r²SCAN+rVV10 in our DFT code (PAW, 480 eV, dipole correction) relaxed up to 6 Å on each side of the interface, and the same atoms of each slab alone, for up to three pairs of endings. The values are those of the pair with the highest work of separation less the cost of its two cuts, which is the potential's less what the bare slabs gain in DFT. Band edges are those of the unstrained bulk crystals in HSE06, plus any spin–orbit shift from r²SCAN in VASP, lined up by the atoms' potentials in each slab's middle, and followed to the interface along any field there.", "check_against_measurements": {"summary": "The valence offsets were compared with published measurements on 103 pairs, whatever face was measured, and the conduction offsets on 40, many of them derived from measured gaps. They were 0.91 and 0.93 eV off (root mean square). Half of the valence offsets were within 0.38 eV, but 19 missed by over 1 eV, and the worst by 3.9 eV. Sorted afterwards, those with a face that is said to be made neutral by a partly filled plane, or with a warning of a field, did no better than predicting no change, and those with a gap of over 6 eV were about 1.2 eV off. The work and the dipole are unchecked. About a fifth of the library was added after this comparison: most of its magnets, ordered alloys and semimetals, every crystal of over 24 atoms, and those with Pr, Nd or a noble gas.", "properties": {"valence offset": {"bar": "missed, with a mean error in a change of 0.92 eV, against a bar of 0.35 and 1.76 for predicting no change", "least_change_taken_as_resolved": "0.95 eV"}, "conduction offset": {"bar": "missed, with a mean error in a change of 0.70 eV, against a bar of 0.35 and 1.42 for predicting no change", "least_change_taken_as_resolved": "0.95 eV"}}}, "known_limit": "Where our DFT code holds a lanthanide's 4f shell in the core, it uses pslibrary's PAW files with an added f projector. That projector was set by agreement with VASP, so a repeat in VASP isn't wholly independent.", "warnings": ["Spin–orbit coupling may close or invert TlInS₂'s gap, which these edges don't allow for, so they may be out by a few tenths of an eV.", "The 4f electrons of Ho are held in the core, as for a trivalent atom, by pslibrary's PAW files with an added f projector that was set by agreement with VASP.", "Nothing tests how far the two crystals would react in time, or whether this interface could be grown. Other faces, endings or oxygen contents can give very different values."], "caution": "Some of these results are doubtful; see the notes after them.", "substrate": {"formula": "TlInS2", "space_group": "P6_3/mmc", "lattice_lengths_A": [3.842, 3.842, 14.867], "face": "(0001)", "cells_in_the_ending": 2, "outer_planes_before_relaxing": "Tl, S₂ at 2.3 Å", "on_the_relaxed_bare_face": "each element's outermost atom lies at a depth of 0.0 Å for Tl, 1.9 Å for S and 3.3 Å for In", "hse06_gap_eV": 0.78, "r2scan_rvv10_gap_without_spin_orbit_coupling_eV": 0.55, "spin_orbit_coupling_included": true, "bare_ionisation_energy_eV": 4.34, "bare_electron_affinity_eV": 3.55}, "film": {"formula": "NaHoS2", "space_group": "R-3m", "lattice_lengths_A": [3.932, 3.932, 19.651], "face": "(0001)", "cells_in_the_ending": 2, "outer_planes_before_relaxing": "Na, S₂ at 1.8 Å", "on_the_relaxed_bare_face": "each element's outermost atom lies at a depth of 0.0 Å for Na, 1.4 Å for S and 2.9 Å for Ho", "note": "The lattice lengths are the unstrained crystal's, and the bare levels the strained film's.", "hse06_gap_eV": 3.11, "r2scan_rvv10_gap_without_spin_orbit_coupling_eV": 2.61, "spin_orbit_coupling_included": true, "bare_ionisation_energy_eV": 3.4, "bare_electron_affinity_eV": 0.29}, "fit": "2 cells of NaHoS₂(0001) on 2 of TlInS₂(0001), with [11-20] along [2-1-10], in 25.6 Å² and 48 atoms; the film is strained by −2.3% and −2.3% in the plane and +1.8% along its normal", "values": {"valence_offset_eV": -1.11, "conduction_offset_eV": 1.21, "work_of_separation_J_per_m2": 0.93, "shortest_distance_across_A": 3.01, "interface_dipole_eV": -2.05, "alignment": "straddling (type I), with the lower conduction edge in TlInS₂ and the higher valence edge in TlInS₂"}, "standard_errors": {}, "definitions": {"valence_offset_eV": "The film's valence edge less the substrate's.", "conduction_offset_eV": "The film's conduction edge less the substrate's.", "work_of_separation_J_per_m2": "The energy to part the interface into two relaxed slabs, with the film still strained.", "shortest_distance_across_A": "The shortest distance between an atom of the substrate and one of the film.", "interface_dipole_eV": "How far joining raises the film's levels against the substrate's, from where a common vacuum level puts them."}, "search": ["the learned potential PET-MAD, with D3's dispersion, relaxed 32 placings, and has a work of separation of 1.00 J/m² for this one", "TlInS₂(0001) is made neutral by a partly filled outer plane, and ends, before relaxing and in 2 cells of its face, in Tl, S₂ at 2.3 Å", "NaHoS₂(0001) is made neutral by a partly filled outer plane, and ends, before relaxing and in 2 cells of its face, in Na, S₂ at 1.8 Å", "the potential has no spin, and was given Y in place of Ho"], "other_endings": [], "bonding": "shortest distance across 3.01 Å (Na–S, the film's atom first); contacts within 1.17 times their covalent radii and 0.7 Å of both atoms' shortest: Na–S 11.7 per nm² at 3.01–3.05 Å", "structure": {"cell_A": [[-1.921, 3.327, 0.0], [-5.763, -3.327, 0.0], [0.0, 0.0, 56.0]], "symbols": "Tl S S In In S S Tl Tl S S In In S S Tl Tl S S In In S S Tl Na S S Ho Ho S S Na Na S S Ho Ho S S Na Na S S Ho Ho S S Na", "substrate_atoms": 24, "positions_from_the_learned_potential_A": [[-3.81, -2.2, 7.14], [-1.94, -1.12, 9.12], [-5.75, -1.1, 9.08], [-0.02, -0.01, 10.54], [-3.82, 0.01, 10.54], [-1.91, 1.12, 11.99], [-3.86, -2.23, 11.98], [-3.84, 2.22, 14.26], [-5.76, -1.11, 14.26], [-1.92, 1.11, 16.53], [-3.84, -2.22, 16.53], [0.0, 0.0, 17.98], [-3.84, -0.0, 17.98], [-3.84, 2.22, 19.42], [-5.76, -1.11, 19.42], [-1.92, 1.11, 21.69], [-3.84, -2.22, 21.69], [-1.9, -1.09, 23.95], [-5.79, -1.12, 23.99], [-0.01, 0.0, 25.45], [-3.84, 0.01, 25.36], [-1.98, 1.08, 26.89], [-3.8, -2.18, 26.82], [-5.76, -1.1, 28.87], [-1.92, -1.1, 48.86], [-3.83, -2.2, 47.42], [-1.9, 1.13, 47.47], [-5.72, -3.3, 45.9], [-3.83, 0.01, 45.86], [-1.88, -1.08, 44.33], [-5.75, -1.1, 44.32], [-1.9, 1.13, 42.53], [-3.82, -2.2, 42.53], [-3.82, 0.02, 40.74], [-5.74, -3.31, 40.74], [-5.74, -1.09, 39.2], [-1.9, -1.09, 39.2], [-1.9, 1.13, 37.65], [-3.82, -2.2, 37.65], [-5.74, -3.31, 35.86], [-3.82, 0.02, 35.86], [-1.92, -1.1, 34.09], [-5.72, -1.08, 34.06], [-3.81, -2.19, 32.47], [-1.9, 1.13, 32.55], [-0.01, 0.0, 30.99], [-3.78, 0.04, 30.92], [-1.91, -1.1, 28.93]], "relaxed_positions_A": [[-3.81, -2.2, 7.14], [-1.94, -1.12, 9.12], [-5.75, -1.1, 9.08], [-0.02, -0.01, 10.54], [-3.82, 0.01, 10.54], [-1.91, 1.12, 11.99], [-3.86, -2.23, 11.98], [-3.84, 2.22, 14.26], [-5.76, -1.11, 14.26], [-1.92, 1.11, 16.53], [-3.84, -2.22, 16.53], [0.0, 0.0, 17.98], [-3.84, 0.0, 17.98], [-3.84, 2.22, 19.42], [-5.76, -1.11, 19.42], [-1.92, 1.11, 21.69], [-3.84, -2.22, 21.69], [-1.9, -1.09, 23.93], [-5.79, -1.12, 23.98], [-0.01, 0.0, 25.44], [-3.84, 0.01, 25.35], [-1.98, 1.08, 26.88], [-3.79, -2.18, 26.8], [-5.75, -1.1, 28.88], [-1.92, -1.1, 48.85], [-3.82, -2.2, 47.42], [-1.9, 1.13, 47.46], [-5.72, -3.3, 45.9], [-3.83, 0.01, 45.86], [-1.88, -1.08, 44.32], [-5.75, -1.1, 44.32], [-1.9, 1.13, 42.53], [-3.82, -2.2, 42.53], [-3.82, 0.02, 40.74], [-5.74, -3.31, 40.74], [-5.74, -1.09, 39.19], [-1.9, -1.09, 39.19], [-1.9, 1.13, 37.65], [-3.82, -2.2, 37.65], [-5.74, -3.31, 35.86], [-3.82, 0.02, 35.86], [-1.91, -1.1, 34.08], [-5.72, -1.08, 34.04], [-3.81, -2.2, 32.48], [-1.9, 1.13, 32.56], [-0.01, 0.0, 31.02], [-3.78, 0.04, 30.94], [-1.91, -1.1, 28.95]], "largest_force_eV_per_A": 0.025}, "notes_on_the_results": {"warnings": ["TlInS₂'s bare levels, and so the dipole, are those of its partly filled plane, and may be far from a real surface's. So may the line-up, where the crystals hardly bond.", "NaHoS₂'s bare levels, and so the dipole, are those of its partly filled plane, and may be far from a real surface's. So may the line-up, where the crystals hardly bond."]}, "run_times": ["structure search with the learned potential PET-MAD and D3 (48 atoms): 89 s on 16 vCPUs (AMD EPYC).", "r²SCAN+rVV10 potentials and edges of a bulk crystal in our DFT code, 2 runs (4 to 8 atoms): 4 to 5 s each on 16 vCPUs (AMD EPYC).", "HSE06 band edges of a bulk crystal in our DFT code (8 atoms): 12 s on 16 vCPUs (AMD EPYC).", "HSE06 band edges of a bulk crystal in our DFT code (4 atoms): 23 s on 16 vCPUs (Intel Xeon).", "r²SCAN+rVV10 relaxation of a slab in our DFT code, 3 runs (24 to 48 atoms): 39 to 157 s each on 16 vCPUs (AMD EPYC, Intel Xeon).", "r²SCAN+rVV10 single point of a slab in our DFT code, 3 runs (24 to 48 atoms): 11 to 41 s each on 16 vCPUs (AMD EPYC, Intel Xeon)."]}